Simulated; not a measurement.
{"material": "C2/m As₂Te₃(100) on I4/mmm Rb₂HgO₂(001)", "family": "junctions of semiconductors and insulators", "design": {"substrate": "Rb2HgO2", "film": "As2Te3", "fit": 1}, "method": "One abrupt interface between two stoichiometric slabs in vacuum, at 0 K, with the film strained to the substrate. Indices are on the axes of each space group's standard setting. Each crystal was relaxed beforehand in r²SCAN+rVV10 in VASP. The learned potential PET-MAD ranked its faces and endings, and with D3 chose the arrangement, and but for magnetic metals and some other magnets set the film's thinning and inner displacements and each slab's far face, which DFT holds as they are. r²SCAN+rVV10 in our DFT code (PAW, 480 eV, dipole correction) relaxed up to 6 Å on each side of the interface, and the same atoms of each slab alone, for up to three pairs of endings. The values are those of the pair with the highest work of separation less the cost of its two cuts, which is the potential's less what the bare slabs gain in DFT. Band edges are those of the unstrained bulk crystals in HSE06, plus any spin–orbit shift from r²SCAN in VASP, lined up by the atoms' potentials in each slab's middle, and followed to the interface along any field there.", "check_against_measurements": {"summary": "The valence offsets were compared with published measurements on 103 pairs, whatever face was measured, and the conduction offsets on 40, many of them derived from measured gaps. They were 0.91 and 0.93 eV off (root mean square). Half of the valence offsets were within 0.38 eV, but 19 missed by over 1 eV, and the worst by 3.9 eV. Sorted afterwards, those with a face that is said to be made neutral by a partly filled plane, or with a warning of a field, did no better than predicting no change, and those with a gap of over 6 eV were about 1.2 eV off. The work and the dipole are unchecked. About a fifth of the library was added after this comparison: most of its magnets, ordered alloys and semimetals, every crystal of over 24 atoms, and those with Pr, Nd or a noble gas.", "properties": {"valence offset": {"bar": "missed, with a mean error in a change of 0.92 eV, against a bar of 0.35 and 1.76 for predicting no change", "least_change_taken_as_resolved": "0.95 eV"}, "conduction offset": {"bar": "missed, with a mean error in a change of 0.70 eV, against a bar of 0.35 and 1.42 for predicting no change", "least_change_taken_as_resolved": "0.95 eV"}}}, "known_limit": "Our DFT code often warns that a k-mesh, which is shifted off Γ, lacks the crystal's symmetry. For 107 bulk crystals with that warning, the HSE06 gaps were within 0.1 eV of VASP's. Its effect on the slabs is untested.", "warnings": ["Spin–orbit coupling may close or invert As₂Te₃'s gap, which these edges don't allow for, so they may be out by a few tenths of an eV.", "Nothing tests how far the two crystals would react in time, or whether this interface could be grown. Other faces, endings or oxygen contents can give very different values."], "substrate": {"formula": "Rb2HgO2", "space_group": "I4/mmm", "lattice_lengths_A": [4.087, 4.087, 14.263], "face": "(001)", "cells_in_the_ending": 1, "outer_planes_before_relaxing": "Rb, O at 0.4 Å, Hg at 2.4 Å", "on_the_relaxed_bare_face": "each element's outermost atom lies at a depth of 0.0 Å for Rb, 0.4 Å for O and 2.4 Å for Hg", "hse06_gap_eV": 3.39, "r2scan_rvv10_gap_without_spin_orbit_coupling_eV": 2.46, "spin_orbit_coupling_included": true, "bare_ionisation_energy_eV": 3.67, "bare_electron_affinity_eV": 0.28}, "film": {"formula": "As2Te3", "space_group": "C2/m", "lattice_lengths_A": [14.653, 4.022, 10.022], "face": "(100)", "cells_in_the_ending": 1, "outer_planes_before_relaxing": "Te, AsTe at 1.3 Å, AsTe at 2.6 Å", "on_the_relaxed_bare_face": "each element's outermost atom lies at a depth of 0.0 Å for Te and 1.2 Å for As", "note": "The lattice lengths are the unstrained crystal's, and the bare levels the strained film's.", "hse06_gap_eV": 0.67, "r2scan_rvv10_gap_without_spin_orbit_coupling_eV": 0.57, "spin_orbit_coupling_included": true, "bare_ionisation_energy_eV": 4.89, "bare_electron_affinity_eV": 4.22}, "fit": "2 cells of As₂Te₃(100) on 5 of Rb₂HgO₂(001), with [010] along [010], in 83.5 Å² and 155 atoms; the film is strained by +1.9% and +1.6% in the plane and −0.5% along its normal", "values": {"valence_offset_eV": 0.14, "conduction_offset_eV": -2.59, "work_of_separation_J_per_m2": 0.18, "shortest_distance_across_A": 3.17, "interface_dipole_eV": 1.35, "alignment": "between types I and II, as the two valence edges are nearly level"}, "standard_errors": {}, "definitions": {"valence_offset_eV": "The film's valence edge less the substrate's.", "conduction_offset_eV": "The film's conduction edge less the substrate's.", "work_of_separation_J_per_m2": "The energy to part the interface into two relaxed slabs, with the film still strained.", "shortest_distance_across_A": "The shortest distance between an atom of the substrate and one of the film.", "interface_dipole_eV": "How far joining raises the film's levels against the substrate's, from where a common vacuum level puts them."}, "search": ["the learned potential PET-MAD, with D3's dispersion, relaxed 32 placings, and has a work of separation of 0.27 J/m² for this one", "Rb₂HgO₂ ends, before relaxing and in one cell of its face, in Rb, O at 0.4 Å, Hg at 2.4 Å", "As₂Te₃ ends, before relaxing and in one cell of its face, in Te, AsTe at 1.3 Å, AsTe at 2.6 Å"], "other_endings": [], "bonding": "shortest distance across 3.17 Å (Te–O, the film's atom first); contacts within 1.17 times their covalent radii and 0.7 Å of both atoms' shortest: Te–Rb 3.6 per nm² at 3.69–4.05 Å", "structure": {"cell_A": [[4.087, 0.0, 0.0], [0.0, 20.436, 0.0], [0.0, 0.0, 64.0]], "symbols": "Rb O Hg O Rb Rb O Hg O Rb Rb O Hg O Rb Rb O Hg O Rb Rb O Hg O Rb Rb O Hg O Rb Rb O Hg O Rb Rb O Hg O Rb Rb O Hg O Rb Rb O Hg O Rb Rb O Hg O Rb Rb O Hg O Rb Rb O Hg O Rb Rb O Hg O Rb Rb O Hg O Rb Te As Te As Te Te As Te As Te Te As Te As Te Te As Te As Te Te As Te As Te Te As Te As Te Te As Te As Te Te As Te As Te Te As Te As Te Te As Te As Te Te As Te As Te Te As Te As Te Te As Te As Te Te As Te As Te Te As Te As Te Te As Te As Te", "substrate_atoms": 75, "positions_from_the_learned_potential_A": [[2.05, 2.05, 7.04], [0.01, 0.01, 7.54], [0.0, 0.01, 9.51], [4.09, 4.09, 11.48], [2.04, 2.04, 11.88], [0.0, 0.0, 14.24], [2.04, 2.04, 14.64], [2.04, 2.04, 16.62], [2.04, 2.04, 18.61], [0.0, 0.0, 19.01], [2.04, 2.04, 21.37], [0.0, 0.01, 21.78], [4.09, 0.01, 23.76], [0.0, 4.04, 25.66], [2.05, 2.04, 26.38], [2.05, 6.14, 7.04], [0.01, 4.1, 7.54], [0.0, 4.09, 9.51], [4.09, 8.17, 11.48], [2.04, 6.13, 11.88], [0.0, 4.09, 14.24], [2.04, 6.13, 14.64], [2.04, 6.13, 16.62], [2.04, 6.13, 18.61], [0.0, 4.09, 19.01], [2.04, 6.13, 21.37], [0.0, 4.09, 21.74], [0.0, 4.05, 23.71], [0.0, 8.24, 25.67], [2.05, 6.15, 26.0], [2.05, 10.23, 7.04], [0.01, 8.19, 7.54], [0.0, 8.18, 9.51], [4.09, 12.26, 11.48], [2.04, 10.22, 11.88], [0.0, 8.17, 14.24], [2.04, 10.22, 14.64], [2.04, 10.22, 16.62], [2.04, 10.22, 18.61], [0.0, 8.17, 19.01], [2.04, 10.22, 21.37], [4.09, 8.19, 21.75], [4.09, 8.24, 23.72], [4.08, 12.21, 25.71], [2.04, 10.22, 26.42], [2.05, 14.31, 7.04], [0.01, 12.27, 7.54], [0.0, 12.27, 9.51], [4.09, 16.35, 11.48], [2.04, 14.31, 11.88], [0.0, 12.26, 14.24], [2.04, 14.31, 14.64], [2.04, 14.31, 16.62], [2.04, 14.31, 18.61], [0.0, 12.26, 19.01], [2.04, 14.31, 21.37], [0.0, 12.26, 21.78], [4.09, 12.23, 23.76], [4.08, 16.31, 25.66], [2.04, 14.23, 26.28], [2.05, 18.4, 7.04], [0.01, 16.36, 7.54], [0.0, 16.35, 9.51], [4.09, 20.44, 11.48], [2.04, 18.39, 11.88], [0.0, 16.35, 14.24], [2.04, 18.39, 14.64], [2.04, 18.39, 16.62], [2.04, 18.39, 18.61], [0.0, 16.35, 19.01], [2.04, 18.39, 21.37], [0.01, 16.35, 21.74], [4.08, 16.33, 23.71], [4.09, 0.01, 25.71], [2.05, 18.4, 26.28], [0.02, 18.18, 56.96], [2.06, 16.84, 55.77], [2.06, 1.05, 55.56], [0.01, 19.85, 54.42], [0.02, 14.4, 54.19], [2.06, 17.96, 53.41], [2.06, 2.36, 53.14], [0.01, 0.71, 52.0], [0.02, 15.65, 51.88], [2.06, 14.33, 50.66], [2.06, 18.65, 49.69], [0.02, 17.32, 48.48], [0.01, 1.63, 48.3], [2.06, 20.41, 47.2], [2.06, 15.04, 46.94], [0.01, 18.52, 46.15], [0.02, 2.94, 45.89], [2.06, 1.29, 44.79], [2.06, 16.26, 44.62], [0.02, 14.93, 43.4], [0.02, 19.25, 42.43], [2.06, 17.92, 41.21], [2.06, 2.23, 41.03], [0.01, 0.58, 39.94], [0.02, 15.64, 39.68], [2.05, 19.13, 38.89], [2.06, 13.77, 38.63], [0.02, 1.9, 37.52], [0.02, 16.86, 37.35], [2.06, 15.54, 36.13], [2.06, 19.85, 35.17], [0.02, 18.51, 33.94], [0.02, 2.79, 33.87], [2.06, 1.17, 32.71], [2.06, 16.21, 32.52], [0.02, 19.78, 31.64], [0.01, 14.37, 31.41], [2.06, 2.55, 30.31], [2.06, 17.45, 30.21], [0.01, 16.19, 28.93], [0.02, 7.96, 56.96], [2.06, 6.62, 55.77], [2.06, 11.27, 55.56], [0.01, 9.64, 54.42], [0.02, 4.18, 54.19], [2.06, 7.75, 53.41], [2.06, 12.57, 53.14], [0.01, 10.93, 52.0], [0.02, 5.44, 51.88], [2.06, 4.11, 50.66], [2.06, 8.43, 49.69], [0.02, 7.1, 48.48], [0.01, 11.84, 48.3], [2.06, 10.19, 47.2], [2.06, 4.82, 46.94], [0.01, 8.3, 46.15], [0.02, 13.16, 45.89], [2.06, 11.51, 44.79], [2.06, 6.04, 44.62], [0.02, 4.71, 43.4], [0.02, 9.03, 42.43], [2.06, 7.7, 41.21], [2.06, 12.45, 41.03], [0.01, 10.79, 39.94], [0.02, 5.43, 39.68], [2.05, 8.91, 38.89], [2.06, 3.55, 38.63], [0.02, 12.11, 37.52], [0.02, 6.64, 37.35], [2.06, 5.32, 36.13], [2.06, 9.63, 35.17], [0.02, 8.3, 33.93], [0.02, 13.02, 33.79], [2.06, 11.39, 32.67], [2.06, 6.03, 32.53], [0.02, 9.55, 31.62], [0.02, 4.15, 31.48], [2.06, 12.75, 30.25], [2.06, 7.2, 30.18], [0.01, 5.83, 29.02]], "relaxed_positions_A": [[2.05, 2.05, 7.04], [0.01, 0.01, 7.54], [0.0, 0.01, 9.51], [4.09, 4.09, 11.48], [2.04, 2.04, 11.88], [0.0, 0.0, 14.24], [2.04, 2.04, 14.64], [2.04, 2.04, 16.62], [2.04, 2.04, 18.61], [0.0, 0.0, 19.01], [2.04, 2.04, 21.37], [0.0, 0.0, 21.79], [4.09, 0.01, 23.76], [0.0, 4.07, 25.7], [2.05, 2.05, 26.29], [2.05, 6.14, 7.04], [0.01, 4.1, 7.54], [0.0, 4.09, 9.51], [4.09, 8.17, 11.48], [2.04, 6.13, 11.88], [0.0, 4.09, 14.24], [2.04, 6.13, 14.64], [2.04, 6.13, 16.62], [2.04, 6.13, 18.61], [0.0, 4.09, 19.01], [2.04, 6.13, 21.37], [-0.0, 4.08, 21.77], [0.0, 4.06, 23.73], [0.0, 8.24, 25.68], [2.05, 6.17, 25.94], [2.05, 10.23, 7.04], [0.01, 8.19, 7.54], [0.0, 8.18, 9.51], [4.09, 12.26, 11.48], [2.04, 10.22, 11.88], [0.0, 8.17, 14.24], [2.04, 10.22, 14.64], [2.04, 10.22, 16.62], [2.04, 10.22, 18.61], [0.0, 8.17, 19.01], [2.04, 10.22, 21.37], [4.09, 8.19, 21.75], [4.09, 8.24, 23.72], [4.09, 12.22, 25.71], [2.04, 10.22, 26.33], [2.05, 14.31, 7.04], [0.01, 12.27, 7.54], [0.0, 12.27, 9.51], [4.09, 16.35, 11.48], [2.04, 14.31, 11.88], [0.0, 12.26, 14.24], [2.04, 14.31, 14.64], [2.04, 14.31, 16.62], [2.04, 14.31, 18.61], [0.0, 12.26, 19.01], [2.04, 14.31, 21.37], [0.0, 12.26, 21.78], [4.09, 12.23, 23.75], [4.09, 16.31, 25.73], [2.04, 14.21, 26.2], [2.05, 18.4, 7.04], [0.01, 16.36, 7.54], [0.0, 16.35, 9.51], [4.09, 20.44, 11.48], [2.04, 18.39, 11.88], [0.0, 16.35, 14.24], [2.04, 18.39, 14.64], [2.04, 18.39, 16.62], [2.04, 18.39, 18.61], [0.0, 16.35, 19.01], [2.04, 18.39, 21.37], [0.0, 16.35, 21.79], [4.09, 16.32, 23.76], [4.09, 0.0, 25.72], [2.04, 18.41, 26.22], [0.01, 18.22, 56.94], [2.06, 16.88, 55.75], [2.06, 1.09, 55.54], [0.01, 19.89, 54.4], [0.01, 14.44, 54.17], [2.06, 18.0, 53.39], [2.05, 2.4, 53.12], [0.01, 0.75, 51.98], [0.01, 15.69, 51.86], [2.05, 14.37, 50.64], [2.06, 18.68, 49.68], [0.01, 17.36, 48.46], [0.01, 1.67, 48.28], [2.05, 20.45, 47.18], [2.06, 15.08, 46.93], [0.01, 18.56, 46.13], [0.01, 2.98, 45.87], [2.05, 1.33, 44.77], [2.06, 16.3, 44.6], [0.01, 14.97, 43.38], [0.02, 19.29, 42.41], [2.06, 17.96, 41.2], [2.05, 2.27, 41.01], [0.01, 0.62, 39.92], [0.01, 15.68, 39.66], [2.05, 19.17, 38.87], [2.06, 13.81, 38.61], [0.01, 1.93, 37.5], [0.01, 16.9, 37.33], [2.05, 15.58, 36.12], [2.06, 19.89, 35.15], [0.02, 18.53, 33.92], [0.02, 2.77, 33.85], [2.06, 1.16, 32.72], [2.06, 16.22, 32.48], [0.02, 19.79, 31.62], [0.01, 14.4, 31.38], [2.06, 2.55, 30.31], [2.06, 17.46, 30.18], [0.01, 16.17, 28.89], [0.01, 8.0, 56.94], [2.06, 6.66, 55.75], [2.06, 11.31, 55.54], [0.01, 9.68, 54.4], [0.01, 4.22, 54.17], [2.06, 7.79, 53.39], [2.05, 12.61, 53.12], [0.01, 10.97, 51.98], [0.01, 5.48, 51.86], [2.05, 4.15, 50.64], [2.06, 8.47, 49.68], [0.01, 7.14, 48.46], [0.01, 11.88, 48.28], [2.05, 10.23, 47.18], [2.06, 4.86, 46.93], [0.01, 8.34, 46.13], [0.01, 13.2, 45.87], [2.05, 11.55, 44.77], [2.06, 6.08, 44.6], [0.01, 4.75, 43.38], [0.02, 9.07, 42.41], [2.06, 7.74, 41.2], [2.05, 12.49, 41.01], [0.01, 10.83, 39.92], [0.01, 5.47, 39.66], [2.05, 8.95, 38.87], [2.06, 3.59, 38.61], [0.01, 12.15, 37.5], [0.01, 6.68, 37.33], [2.05, 5.36, 36.12], [2.06, 9.67, 35.15], [0.02, 8.32, 33.92], [0.02, 13.03, 33.76], [2.06, 11.4, 32.66], [2.06, 6.01, 32.5], [0.02, 9.56, 31.6], [0.01, 4.14, 31.47], [2.06, 12.77, 30.25], [2.06, 7.16, 30.15], [0.01, 5.75, 28.99]], "largest_force_eV_per_A": 0.022}, "run_times": ["structure search with the learned potential PET-MAD and D3 (155 atoms): 223 s on 16 vCPUs (AMD EPYC).", "r²SCAN+rVV10 potentials and edges of a bulk crystal in our DFT code, 2 runs (5 to 10 atoms): 5 to 6 s each on 16 vCPUs (AMD EPYC).", "HSE06 band edges of a bulk crystal in our DFT code, 2 runs (5 to 10 atoms): 8 to 19 s each on 16 vCPUs (AMD EPYC).", "r²SCAN+rVV10 relaxation of a slab in our DFT code, 3 runs (75 to 155 atoms): 91 to 1,376 s each on 16 vCPUs (AMD EPYC, Intel Xeon).", "r²SCAN+rVV10 single point of a slab in our DFT code (155 atoms): 389 s on 60 vCPUs (Intel Xeon).", "r²SCAN+rVV10 single point of a slab in our DFT code, 2 runs (75 to 80 atoms): 117 to 237 s each on 16 vCPUs (Intel Xeon).", "r²SCAN+rVV10 single point of a slab in our DFT code, with no result as it stopped with an error, 2 runs: 835 to 1,412 s each on 16 vCPUs (Intel Xeon)."]}